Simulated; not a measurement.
{"material": "P-4m2 AlInAs₂(001) [zincblende (100)] on Pa-3 PtP₂(100)", "family": "junctions of semiconductors and insulators", "design": {"substrate": "PtP2", "film": "AlInAs2", "fit": 1}, "method": "One abrupt interface between two stoichiometric slabs in vacuum, at 0 K, with the film strained to the substrate. Indices are on the axes of each space group's standard setting. Each crystal was relaxed beforehand in r²SCAN+rVV10 in VASP. The learned potential PET-MAD ranked its faces and endings, and with D3 chose the arrangement, and but for magnetic metals and some other magnets set the film's thinning and inner displacements and each slab's far face, which DFT holds as they are. r²SCAN+rVV10 in our DFT code (PAW, 480 eV, dipole correction) relaxed up to 6 Å on each side of the interface, and the same atoms of each slab alone, for up to three pairs of endings. The values are those of the pair with the highest work of separation less the cost of its two cuts, which is the potential's less what the bare slabs gain in DFT. A further search with PET-MAD and D3 then tried AlInAs₂(001) with endings that keep alternate atoms of a plane, as on a chessboard. Its best pair of endings was relaxed in the same way, with its next if that was within 0.5 J/m², unless the potential put them over 1.5 J/m² behind the first search's best. They're ranked against single points of the first search's leading pair on that build, whose relaxed bare substrate they use where they share it. In that ranking the cuts' costs are from the bare slabs' DFT energies, with the potential's allowance for one face of a slab having relaxed more than the other. Any lead of under 0.4 J/m² then counts as a tie, as does one against a further pair that rests on the cost of a slab whose two faces are unlike. Band edges are those of the unstrained bulk crystals in HSE06, plus any spin–orbit shift, lined up by the atoms' potentials in each slab's middle, and followed to the interface along any field there. The spin–orbit shifts of PtP₂ are HSE06's own, on that build. They're how far the whole zone's edges move, against the mean potential, when the coupling is turned on. The spin–orbit shifts of AlInAs₂ are from r²SCAN in VASP.", "check_against_measurements": {"summary": "The valence offsets were compared with published measurements on 103 pairs, whatever face was measured, and the conduction offsets on 40, many of them derived from measured gaps. They were 0.91 and 0.93 eV off (root mean square). Half of the valence offsets were within 0.38 eV, but 19 missed by over 1 eV, and the worst by 3.9 eV. Sorted afterwards, those with a face that is said to be made neutral by a partly filled plane, or with a warning of a field, did no better than predicting no change, and those with a gap of over 6 eV were about 1.2 eV off. The work and the dipole are unchecked. About a fifth of the library was added after this comparison: most of its magnets, ordered alloys and semimetals, every crystal of over 24 atoms, and those with Pr, Nd or a noble gas.", "properties": {"valence offset": {"bar": "missed, with a mean error in a change of 0.92 eV, against a bar of 0.35 and 1.76 for predicting no change", "least_change_taken_as_resolved": "0.95 eV"}, "conduction offset": {"bar": "missed, with a mean error in a change of 0.70 eV, against a bar of 0.35 and 1.42 for predicting no change", "least_change_taken_as_resolved": "0.95 eV"}}}, "warnings": ["Under this face, AlInAs₂'s ordered cell has planes with unlike shares of In and Al, where a random alloy's are alike. So its bare levels and the values belong to this ordering and ending, and needn't be the alloy's.", "AlInAs₂ is a small ordered cell, which stands for a crystal whose mixed atoms are usually disordered. Its gap and band edges may differ from a random one's by a few tenths of an eV.", "Nothing tests how far the two crystals would react in time, or whether this interface could be grown. Other faces, endings or oxygen contents can give very different values."], "caution": "Some of these results are doubtful; see the notes after them.", "substrate": {"formula": "PtP2", "space_group": "Pa-3", "lattice_lengths_A": [5.713, 5.713, 5.713], "face": "(100)", "cells_in_the_ending": 1, "outer_planes_before_relaxing": "P₂, Pt₂ at 0.6 Å, P₂ at 1.3 Å, P₂ at 2.9 Å", "on_the_relaxed_bare_face": "each element's outermost atom lies at a depth of 0.0 Å for P and 0.7 Å for Pt", "hse06_gap_eV": 1.72, "r2scan_rvv10_gap_without_spin_orbit_coupling_eV": 1.41, "spin_orbit_coupling_included": true, "bare_ionisation_energy_eV": 6.09, "bare_electron_affinity_eV": 4.37}, "film": {"formula": "AlInAs2", "space_group": "P-4m2", "lattice_lengths_A": [4.14, 4.14, 5.898], "face": "(001)", "cells_in_the_ending": 2, "outer_planes_before_relaxing": "Al, As₂ at 1.3 Å, In₂ at 2.9 Å", "on_the_relaxed_bare_face": "each element's outermost atom lies at a depth of 0.0 Å for Al, 0.0 Å for As and 1.7 Å for In", "note": "The lattice lengths are the unstrained crystal's, and the bare levels the strained film's.", "hse06_gap_eV": 1.4, "r2scan_rvv10_gap_without_spin_orbit_coupling_eV": 1.22, "spin_orbit_coupling_included": true, "bare_ionisation_energy_eV": 5.01, "bare_electron_affinity_eV": 3.61}, "fit": "2 cells of AlInAs₂(001) on 1 of PtP₂(100), with [110] along [010], in 32.6 Å² and 80 atoms; the film is strained by −2.4% and −2.4% in the plane and +2.6% along its normal", "values": {"valence_offset_eV": -0.39, "conduction_offset_eV": -0.72, "work_of_separation_J_per_m2": 1.6, "shortest_distance_across_A": 2.34, "interface_dipole_eV": null, "alignment": "staggered (type II), with the lower conduction edge in AlInAs₂ and the higher valence edge in PtP₂"}, "standard_errors": {"work_of_separation_J_per_m2": 0.17, "valence_offset_eV": 0.27, "conduction_offset_eV": 0.27, "interface_dipole_eV": null, "shortest_distance_across_A": 0.04}, "definitions": {"valence_offset_eV": "The film's valence edge less the substrate's.", "conduction_offset_eV": "The film's conduction edge less the substrate's.", "work_of_separation_J_per_m2": "The energy to part the interface into two relaxed slabs, with the film still strained.", "shortest_distance_across_A": "The shortest distance between an atom of the substrate and one of the film.", "interface_dipole_eV": "How far joining raises the film's levels against the substrate's, from where a common vacuum level puts them.", "standard_errors": "Rough allowances for tied endings, a field in a slab, charge in r²SCAN's bands or a semimetal's gap on the k-mesh. They aren't statistical, and leave out the method's own error."}, "search": ["the learned potential PET-MAD, with D3's dispersion, relaxed 32 placings in its first search and 30 more in its further one, and has a work of separation of 1.75 J/m² for the reported placing", "PtP₂ ends, before relaxing and in one cell of its face, in P₂, Pt₂ at 0.6 Å, P₂ at 1.3 Å, P₂ at 2.9 Å", "AlInAs₂(001) is made neutral by a partly filled outer plane, and ends, before relaxing and in 2 cells of its face, in Al, As₂ at 1.3 Å, In₂ at 2.9 Å", "AlInAs₂'s indices are on its ordered cell's axes, and its (001) is the (100) face of its parent zincblende"], "other_endings": null, "bonding": "shortest distance across 2.34 Å (As–P, the film's atom first); contacts within 1.17 times their covalent radii and 0.7 Å of both atoms' shortest: As–P 6.1 per nm² at 2.34–2.42 Å, Al–Pt 6.1 per nm² at 2.56–2.67 Å, Al–P 6.1 per nm² at 2.58–2.61 Å", "structure": {"cell_A": [[5.713, 0.0, 0.0], [0.0, 5.713, 0.0], [0.0, 0.0, 60.48]], "symbols": "P P Pt Pt P P P P Pt Pt P P P P Pt Pt P P P P Pt Pt P P P P Pt Pt P P P P Pt Pt P P P P Pt Pt P P P P Pt Pt P P Al As As In In As As Al Al As As In In As As Al Al As As In In As As Al Al As As In In As As Al", "substrate_atoms": 48, "positions_from_the_learned_potential_A": [[3.55, 3.59, 7.86], [5.02, 0.73, 7.86], [5.67, 2.86, 8.54], [2.9, 0.0, 8.54], [2.22, 2.24, 8.96], [0.63, 5.1, 8.96], [3.49, 5.07, 10.69], [5.08, 2.22, 10.68], [0.0, 5.71, 11.3], [2.85, 2.85, 11.3], [2.22, 0.64, 11.9], [0.64, 3.49, 11.9], [3.48, 3.48, 13.51], [5.08, 0.63, 13.51], [0.0, 2.86, 14.14], [2.86, 0.0, 14.14], [2.23, 2.23, 14.76], [0.63, 5.08, 14.76], [3.48, 5.08, 16.37], [5.08, 2.23, 16.37], [0.0, 0.0, 16.99], [2.86, 2.86, 16.99], [2.23, 0.63, 17.62], [0.63, 3.48, 17.62], [3.48, 3.48, 19.22], [5.08, 0.63, 19.22], [0.0, 2.86, 19.85], [2.86, 0.0, 19.85], [2.23, 2.23, 20.48], [0.63, 5.08, 20.48], [3.48, 5.08, 22.08], [5.08, 2.23, 22.08], [0.0, 0.0, 22.71], [2.86, 2.86, 22.71], [2.23, 0.63, 23.33], [0.63, 3.48, 23.33], [3.49, 3.49, 24.93], [5.09, 0.63, 24.93], [5.71, 2.86, 25.55], [2.86, 5.71, 25.56], [2.22, 2.23, 26.14], [0.64, 5.09, 26.17], [3.48, 5.06, 27.85], [5.09, 2.29, 27.83], [5.68, 0.07, 28.41], [2.86, 2.84, 28.41], [2.14, 0.69, 28.98], [0.7, 3.61, 29.04], [1.61, 4.78, 52.62], [3.24, 3.16, 52.61], [5.7, 0.7, 52.6], [1.61, 1.93, 50.89], [4.47, 4.78, 50.89], [0.18, 3.36, 49.23], [3.04, 0.5, 49.23], [1.61, 4.79, 47.86], [4.47, 1.93, 47.86], [3.04, 3.36, 46.47], [0.18, 0.5, 46.47], [1.61, 1.93, 44.83], [4.47, 4.79, 44.83], [0.18, 3.36, 43.19], [3.04, 0.5, 43.19], [1.61, 4.79, 41.8], [4.47, 1.93, 41.8], [3.04, 3.36, 40.42], [0.18, 0.5, 40.42], [1.61, 1.93, 38.78], [4.47, 4.79, 38.78], [0.18, 3.36, 37.14], [3.04, 0.5, 37.14], [1.61, 4.79, 35.75], [4.47, 1.93, 35.75], [3.12, 3.43, 34.35], [0.23, 0.56, 34.37], [1.78, 1.92, 32.76], [4.61, 4.82, 32.68], [0.02, 3.01, 31.19], [2.53, 5.67, 31.22], [4.34, 1.34, 30.14]], "relaxed_positions_A": [[3.55, 3.59, 7.86], [5.02, 0.73, 7.86], [5.67, 2.86, 8.54], [2.9, 0.0, 8.54], [2.22, 2.24, 8.96], [0.63, 5.1, 8.96], [3.49, 5.07, 10.69], [5.08, 2.22, 10.68], [0.0, 5.71, 11.3], [2.85, 2.85, 11.3], [2.22, 0.64, 11.9], [0.64, 3.49, 11.9], [3.48, 3.48, 13.51], [5.08, 0.63, 13.51], [0.0, 2.86, 14.14], [2.86, 0.0, 14.14], [2.23, 2.23, 14.76], [0.63, 5.08, 14.76], [3.48, 5.08, 16.37], [5.08, 2.23, 16.37], [0.0, 0.0, 16.99], [2.86, 2.86, 16.99], [2.23, 0.63, 17.62], [0.63, 3.48, 17.62], [3.48, 3.48, 19.22], [5.08, 0.63, 19.22], [0.0, 2.86, 19.85], [2.86, 0.0, 19.85], [2.23, 2.23, 20.48], [0.63, 5.08, 20.48], [3.48, 5.08, 22.08], [5.08, 2.23, 22.08], [0.0, 0.0, 22.71], [2.86, 2.86, 22.71], [2.23, 0.63, 23.33], [0.63, 3.48, 23.33], [3.48, 3.49, 24.93], [5.08, 0.64, 24.94], [5.71, 2.87, 25.55], [2.86, 5.71, 25.56], [2.21, 2.23, 26.17], [0.64, 5.09, 26.17], [3.49, 5.08, 27.86], [5.09, 2.31, 27.83], [5.68, 0.09, 28.43], [2.87, 2.86, 28.44], [2.14, 0.7, 28.97], [0.71, 3.63, 29.06], [1.63, 4.78, 52.63], [3.26, 3.16, 52.62], [5.72, 0.7, 52.61], [1.64, 1.93, 50.9], [4.49, 4.78, 50.9], [0.21, 3.36, 49.24], [3.06, 0.5, 49.24], [1.64, 4.79, 47.86], [4.49, 1.93, 47.86], [3.07, 3.36, 46.48], [0.21, 0.5, 46.48], [1.64, 1.93, 44.84], [4.5, 4.79, 44.84], [0.21, 3.36, 43.2], [3.06, 0.5, 43.2], [1.64, 4.79, 41.81], [4.49, 1.93, 41.81], [3.07, 3.36, 40.43], [0.21, 0.5, 40.43], [1.64, 1.93, 38.79], [4.5, 4.79, 38.79], [0.21, 3.36, 37.15], [3.06, 0.5, 37.15], [1.64, 4.79, 35.76], [4.49, 1.93, 35.76], [3.13, 3.41, 34.37], [0.26, 0.57, 34.38], [1.81, 1.92, 32.72], [4.61, 4.83, 32.72], [0.02, 3.04, 31.22], [2.56, 5.64, 31.23], [4.32, 1.41, 30.15]], "largest_force_eV_per_A": 0.027}, "notes_on_the_results": {"warnings": ["Alone, the slab of PtP₂ has states deep in its gap, as a face that isn't fully reconstructed does. Its bare levels, the dipole and the work may therefore be far from a real surface's, and so may the line-up where the crystals hardly bond.", "AlInAs₂'s bare levels, and so the dipole, are those of its partly filled plane, and may be far from a real surface's. So may the line-up, where the crystals hardly bond.", "Alone, the slab of AlInAs₂ has rearranged, moving an atom of Al by 1.3 Å. Its bare levels are that slab's, and the work is measured against it.", "Another arrangement ties with the reported one, so its values could have come first.", "A pair of endings that didn't go on to DFT is about as low in the potential, and the standard errors don't allow for it.", "The comparison with measurements was made on an earlier build than this pair's runs, and wasn't repeated on theirs.", "The comparison with measurements had no search of the whole zone, and took every spin–orbit shift from r²SCAN, so it doesn't test how the edges of PtP₂ are found here."], "why_null": "Values of other_endings and interface_dipole_eV that aren't known to be sound are left out."}, "run_times": ["structure search with the learned potential PET-MAD and D3 (80 atoms): 198 s on 16 vCPUs (AMD EPYC).", "r²SCAN+rVV10 potentials and edges of a bulk crystal in our DFT code, 2 runs (4 to 12 atoms): 4 s each on 16 vCPUs (AMD EPYC).", "HSE06 band edges of a bulk crystal in our DFT code, 2 runs (4 to 12 atoms): 7 s each on 16 vCPUs (AMD EPYC).", "r²SCAN+rVV10 relaxation of a slab in our DFT code, 3 runs (32 to 80 atoms): 99 to 340 s each on 16 vCPUs (Intel Xeon).", "r²SCAN+rVV10 single point of a slab in our DFT code, 3 runs (32 to 80 atoms): 23 to 108 s each on 16 vCPUs (AMD EPYC, Intel Xeon).", "structure search with the learned potential PET-MAD and D3 (80 atoms): 187 s on 16 vCPUs (Intel Xeon).", "r²SCAN+rVV10 single point of a slab in our DFT code, 7 runs (32 to 80 atoms): 49 to 550 s each on 8 vCPUs (AMD EPYC, Intel Xeon).", "potentials and band edges of a bulk crystal in our DFT code, in r²SCAN+rVV10, 2 runs (4 to 12 atoms): 5 to 7 s each on 16 vCPUs (Intel Xeon).", "r²SCAN+rVV10 relaxation of a slab in our DFT code, 2 runs (80 atoms): 311 to 559 s each on 16 vCPUs (Intel Xeon).", "r²SCAN+rVV10 relaxation of a slab in our DFT code, 2 runs (32 atoms): 73 to 132 s each on 8 vCPUs (Intel Xeon).", "energies of bare slabs, with their faces cut and relaxed, in the learned potential PET-MAD with D3, 2 runs (32 atoms): 30 to 32 s each on 4 vCPUs (AMD EPYC).", "HSE06 band edges of PtP₂, at listed points and over the zone, in our DFT code (12 atoms): 14 s on 16 vCPUs (AMD EPYC).", "HSE06 band edges of PtP₂ over the zone, without and with spin–orbit coupling, each started from r²SCAN, in our DFT code (12 atoms): 183 s on 16 vCPUs (Intel Xeon).", "HSE06 band edges of AlInAs₂, at listed points and over the zone, in our DFT code (4 atoms): 10 s on 16 vCPUs (AMD EPYC)."]}